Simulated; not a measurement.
{"formula": "Mg2Ir2Sn", "space_group": "C2/c", "property": "Bader charges", "method": {"name": "r²SCAN, with Bader's analysis of the density", "program": "our DFT code", "known_error": "In our tests on over 100 crystals, our DFT code's and VASP's mean charges of an element differed by 0.01 e in the median, and by about 0.3 e at most, in perchlorates, where our DFT code's match a calculation with all the electrons."}, "notes": ["A Bader charge is not an oxidation state: in a salt it's usually smaller, and in an alloy it also counts how the atoms share the space.", "Our own script averages the atoms' charges, and gives any maximum of the density on a bond between two like atoms of a non-metal or metalloid to those atoms.", "Electrons between the atoms, as in an electride, count as an atom's unless the density has a maximum there.", "The values leave out spin–orbit coupling."], "structure": {"cell": {"a": 9.941, "b": 5.124, "c": 7.718, "beta": 107.01}, "sites": [["Mg", "8f", 0.1523, 0.1587, 0.153], ["Ir", "8f", 0.1386, 0.3382, 0.5137], ["Sn", "4e", 0, 0.6509, 0.25]], "relaxed_in": "r²SCAN", "starting_structure": "a guess, made by putting other elements into a known structure and scaling its cell"}, "values": {"mean_charges_e": {"Mg": 1.61, "Ir": -1.77, "Sn": 0.32}, "mean_basin_volumes_Å3": {"Mg": 6.2, "Ir": 29.9, "Sn": 21.8}}, "ground_state": {"method": "r²SCAN", "program": "our DFT code", "energy_above_hull_meV_per_atom": 102, "magnetic_order": "none"}, "run_times": {"this_property": ["Our DFT code, r²SCAN single point with Bader charges (10 atoms, 480 k-points): 9 s on 16 vCPUs (AMD EPYC)."]}}